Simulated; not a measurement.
{"film": "amorphous In–Ga–Sn–Zn oxide (In:Ga:Sn:Zn = 2:1:1:2)", "defect": "one H in an oxygen vacancy", "series": "Single H atoms in oxygen vacancies in amorphous In–Ga–Sn–Zn oxide (In:Ga:Sn:Zn = 2:1:1:2), from site to site", "method": "Plane-wave PAW DFT in our DFT code, at the one k-point (¼, ¼, ¼) and at the film's own fixed lattice. r²SCAN found the structures, with the middle of a smooth cutoff at 330 eV in the searches and then at 540 eV. HSE06, DD-PBE0 and HISS are single points at those structures, at 510 eV. DD-PBE0 has 1/ε∞ = 0.259 of exact exchange, by the film's calculated ε∞, and HISS is a double range-separated hybrid. An even number of electrons was relaxed without spin, and then tested for a lower magnetic state in r²SCAN, but in the hybrids only at saddles with a narrow gap. \"HSE06, relaxed\" is no single point, but has each structure converged again in HSE06. At each charge DFT relaxed starting structures about the site, and for a full shell that stayed there a learned potential proposed more. The lowest form at the site was taken, which needn't be the lowest in the cell. Where hops were searched, it then settled, step by step, into any lower minimum that it reaches with its electrons kept, either over less than 0.2 eV or, if that minimum is no hop away, by a way no higher than its lowest hop. Values are for the settled form unless they say otherwise. Only forms with the H on metal were searched, and a hydroxyl beside trapped electrons may lie lower, as one did by 1.1 eV in r²SCAN in a cell of amorphous SnO₂. Further electrons count as the defect's if a metal within 4.2 Å of the H has a good share of them, so their trap may be a new bond beside it. Some starts at −1 moved metals, an O or the H by 1 to 3 Å to make room for one, and how fast such a form arises is unknown. The learned potential followed up only the first round of those starts, and only where that gave a new or lower form. A hop moves an O or H by over 1.5 Å to another site, or changes what an H is bonded to. It keeps any trapped electrons at every minimum and saddle on its way, and in r²SCAN has a barrier back of at least 0.15 eV. Its barrier is r²SCAN's highest saddle over the start, with no zero-point energy or correction for images. Where it has several, those within 0.1 eV of that one were tested too, and some lower ones, as where its prefactor is large. Its rate adds the waiting time over any of them that lengthens the wait by a quarter or more in some method. An untested one may still be the slowest. A rate is along that one way, and counts no time in any minimum but the start. A hop's end may fall further. A single hop may be undone, so these aren't the activation energies of diffusion. Climbing-image nudged elastic bands (NEBs) ran towards the likeliest neighbouring minima. A saddle was sought at each hump, and any that converged was relaxed down both sides, until saddles, or NEBs with no hump, joined the two ends, or a few rounds had run. The lowest hops found are given, with each sort of end in turn. Rates are from harmonic transition-state theory with quantum modes and no thermal expansion, times Skodje and Truhlar's tunnelling factor for a parabolic barrier. A prefactor is one saddle's rate divided by exp(−barrier/kT), so it includes the zero-point energy, which the barrier leaves out. Every method's rate has r²SCAN's prefactor, in which any other mode within 15 cm⁻¹ of zero counts as 15. The modes are the whole cell's, at the lower cutoff. Structures and charges are r²SCAN's. A metal counts as bonded to O and to H within 2.65 and 2.45 Å for In, 2.35 and 2.2 Å for Ga, 2.6 and 2.35 Å for Sn and 2.5 and 2.25 Å for Zn. A bond to O is broken or made if it passes that by 0.15 Å on both sides. Coordinates are in Å from the O, the vacant site, the H or the middle of two H.", "film's_making": "The film is modelled by 6 cubic and periodic cells of 145 atoms, with no surface and no hydrogen of their own. They're fully oxidised (In at +3, Ga at +3, Sn at +4, Zn at +2), so no cation dopes them, and they have no carriers. A learned potential cooled each from a melt, at 30 K/ps from 1,900 to 700 K, at no pressure. Its cations began mixed at random, and cells so small can't show whether they would separate. 1 more of this film's cells was dropped for beginning to crystallise. r²SCAN relaxed the cells to zero pressure, though a cube keeps a shear stress, mostly of 1 to 2 GPa, and aged them: it put a vacancy (neutral, and +2) or a proton at each O, or a hydride beside each metal atom, relaxed, undid that and relaxed again, and kept forms that were over 0.04 eV lower with no O–O or metal–metal bond. A wider search can still find lower ones. A sputtered or ALD film isn't made so, and its structure may differ.", "known_errors": "A random sample of defects was repeated, across some tens of amorphous oxides of In or Sn with various other cations. At the same structures, 55 r²SCAN barriers differed in VASP by 0.04 eV (root mean square; 5% of their mean). Against the RPA at the same structures, 227 barriers differed by 14% of their mean in r²SCAN, 8% in HSE06, 7% in DD-PBE0 and 18% in HISS (root mean squares). On average r²SCAN's were 7% lower, and HISS's 7% higher. The following tests are of the same methods in amorphous In–Ga–Zn oxides, and not in this film. At 34 sites r²SCAN's search was repeated with twice the effort and another seed. Of their 50 lowest barriers, 37 stayed within 0.05 eV. The rest moved by a median of 24%, and three several-fold, mostly as the defect began in another form. At the full cutoff and with opposite finite differences, 12 hops' r²SCAN prefactors moved by 0.08 of a decade (root mean square; 20%), but the harmonic approximation itself wasn't tested. Converged again in cells eight times as large, in r²SCAN at the lower cutoff, 61 barriers moved by 0.10 eV (root mean square; 12% of their mean), and most where the defect rearranges the film widely. Nine more had saddles whose filled level lay over r²SCAN's conduction edge or within 0.3 eV of it, and at least four of those ionised. Even with their electrons kept at the defect, the nine fell by 25% on average (17% in HSE06 at those structures), and two by over 75%.", "lab_check": "Nothing that this method gives for defects in this film has been checked against measurements. Against six measured amorphous oxides with Sn or Mg, HSE06's gaps were on average 31% too narrow, and HISS's and DD-PBE0's 12 and 15% off (root mean squares). What follows is of the same method in oxides of In, Ga and Zn alone. We found no measured barrier or rate that is known to be this defect's, so these values are unchecked. Models of films' anneals and transistors' drift that were built on like calculations have missed their tests against measurements.", "cell": {"atoms": "In20 Ga10 Sn10 Zn20 O85", "side_Å": 12.12, "film's_density_g/cm³": 6.36}, "site": "cell 5, site 96 (In2Sn), an O that was chosen at random, apart from its cell's others", "charges": [{"charge": "+1", "start": {"vacant_O_site_in_the_perfect_film": {"its_metals_(and_how_many_O_each_has)": "Sn at 2.02 Å (6 O), In at 2.10 Å (5 O), In at 2.16 Å (7 O)", "Bader_charge_e": -1.27, "electron's_potential_energy_over_the_mean_at_O_eV": 0.53}, "hydrogen_is": "H on metal", "hydrogen": [{"nearest_O_Å": 2.432, "its_metals": "Sn at 1.82 Å (5 O), In at 1.94 Å (4 O)", "Bader_charge_e": -0.45}]}, "search": "36 relaxations at neighbouring places, 11 NEBs and 13 saddles", "ionising": "It can give electrons to the conduction band, as it becomes a hydroxyl. In r²SCAN the lowest such way found has its top 1.12 eV over the start. That is only an upper bound, and has no rate, since the band lies well over its true edge at this k-point.", "hops": [{"hop": "H moves among the metals", "saddles_on_the_way": 1, "H_moves_Å": [3.8], "film's_change": {"furthest_move": "Zn by 0.52 Å", "move_over_0.5_Å": "1 Zn", "bonds_broken": "1 Zn–O", "bonds_made": "1 Zn–O"}, "saddle": {"its_unstable_mode_moves_most": "H", "hydrogen": [{"nearest_O_Å": 2.139, "its_metals": "In at 1.84 Å (4 O), In at 2.09 Å (5 O), In at 2.43 Å (6 O)", "Bader_charge_e": -0.41}], "atoms_within_3.5_Å_of_the_moving_H_xyz": "H 0.00 0.00 0.00; In 1.52 -0.71 -0.75; In -0.03 2.09 0.03; O -1.82 0.17 1.12; O 1.20 1.25 -1.55; In -0.75 -1.68 1.60; O 1.33 -1.74 1.14; O -1.78 2.12 -1.14; O -1.10 -1.04 -2.73; Zn -1.63 0.78 -2.57; O 1.57 2.29 1.57; Zn -2.11 -2.09 -1.44; O 1.25 -2.69 -1.53; O -0.04 0.03 3.35; O -2.02 -2.81 0.29; Sn -1.60 1.24 2.84", "imaginary_wavenumber_cm⁻¹": 168}, "end": {"hydrogen_is": "H on metal", "hydrogen": [{"nearest_O_Å": 2.399, "its_metals": "Zn at 1.68 Å (4 O), In at 1.98 Å (5 O), In at 2.34 Å (4 O)", "Bader_charge_e": -0.46}]}, "end_over_the_start_eV": {"r²SCAN": 0.29, "HSE06": 0.34, "DD-PBE0": 0.34, "HISS": 0.5, "HSE06, relaxed": 0.33}, "barrier_eV": {"r²SCAN": 0.94, "HSE06": 0.98, "DD-PBE0": 0.99, "HISS": 1.17, "HSE06, relaxed": 0.97}, "barrier's_range_across_methods": {"eV": 0.23, "percent_of_their_mean": 22}, "repeats": [{"method": "Exact exchange with RPA correlation in our DFT code, on r²SCAN's orbitals, with a screening cutoff of 200 eV and at the same k-point and structures. The program warns of so coarse a mesh, but in one InGaZnO₄ cell a 2×2×2 one moved a level and two barriers by under 0.01 eV (about 1% of a barrier).", "barrier_eV": 0.95}], "zero-point_change_eV": -0.07, "rates": {"100 °C": {"prefactor_THz": 210.0, "log10_of_the_rate_per_second": {"r²SCAN": 1.6, "HSE06": 1.1, "DD-PBE0": 1.0, "HISS": -1.5, "HSE06, relaxed": 1.2}, "range_in_decades": 3.1, "H's_rate_over_D's": 1.4}, "250 °C": {"prefactor_THz": 150.0, "log10_of_the_rate_per_second": {"r²SCAN": 5.1, "HSE06": 4.8, "DD-PBE0": 4.7, "HISS": 2.9, "HSE06, relaxed": 4.8}, "range_in_decades": 2.2, "H's_rate_over_D's": 1.3}, "400 °C": {"prefactor_THz": 130.0, "log10_of_the_rate_per_second": {"r²SCAN": 7.1, "HSE06": 6.8, "DD-PBE0": 6.7, "HISS": 5.4, "HSE06, relaxed": 6.9}, "range_in_decades": 1.7, "H's_rate_over_D's": 1.3}}}, {"hop": "H moves among the metals", "saddles_on_the_way": 1, "H_moves_Å": [3.03], "film's_change": {"furthest_move": "In by 0.89 Å", "move_over_0.5_Å": "1 In and 3 O", "bonds_broken": "1 Zn–O", "bonds_made": "2 In–O and 1 Zn–O"}, "saddle": {"its_unstable_mode_moves_most": "H", "hydrogen": [{"nearest_O_Å": 2.423, "its_metals": "In at 1.92 Å (5 O)", "Bader_charge_e": -0.44}], "atoms_within_3.5_Å_of_the_moving_H_xyz": "H 0.00 0.00 0.00; In 1.59 -0.21 1.05; O 2.18 0.78 -0.72; Sn 0.80 2.21 -0.78; O 0.82 2.00 1.37; O -1.84 -1.23 -1.29; O 0.18 -0.57 2.61; In -1.07 1.55 2.17; O -1.08 2.75 -0.46; O -2.65 0.37 1.50; O 1.79 -2.39 1.35; Ga 0.05 -2.50 2.31", "imaginary_wavenumber_cm⁻¹": 178}, "end": {"hydrogen_is": "H on metal", "hydrogen": [{"nearest_O_Å": 2.429, "its_metals": "Zn at 1.85 Å (4 O), In at 1.91 Å (5 O)", "Bader_charge_e": -0.47}]}, "end_over_the_start_eV": {"r²SCAN": 0.42, "HSE06": 0.43, "DD-PBE0": 0.43, "HISS": 0.49, "HSE06, relaxed": 0.44}, "barrier_eV": {"r²SCAN": 0.97, "HSE06": 0.99, "DD-PBE0": 0.99, "HISS": 1.06, "HSE06, relaxed": 0.99}, "barrier's_range_across_methods": {"eV": 0.09, "percent_of_their_mean": 9}, "zero-point_change_eV": -0.08, "rates": {"100 °C": {"prefactor_THz": 300.0, "log10_of_the_rate_per_second": {"r²SCAN": 1.4, "HSE06": 1.1, "DD-PBE0": 1.1, "HISS": 0.2, "HSE06, relaxed": 1.1}, "range_in_decades": 1.2, "H's_rate_over_D's": 1.6}, "250 °C": {"prefactor_THz": 210.0, "log10_of_the_rate_per_second": {"r²SCAN": 5.0, "HSE06": 4.8, "DD-PBE0": 4.8, "HISS": 4.1, "HSE06, relaxed": 4.8}, "range_in_decades": 0.9, "H's_rate_over_D's": 1.4}, "400 °C": {"prefactor_THz": 170.0, "log10_of_the_rate_per_second": {"r²SCAN": 7.0, "HSE06": 6.8, "DD-PBE0": 6.8, "HISS": 6.3, "HSE06, relaxed": 6.8}, "range_in_decades": 0.7, "H's_rate_over_D's": 1.3}}}, {"hop": "H moves among the metals", "saddles_on_the_way": 1, "H_moves_Å": [3.73], "film's_change": {"furthest_move": "O by 0.54 Å", "move_over_0.5_Å": "1 O", "bonds_broken": "1 Zn–O", "bonds_made": "1 In–O and 1 Zn–O"}, "saddle": {"its_unstable_mode_moves_most": "H", "hydrogen": [{"nearest_O_Å": 2.149, "its_metals": "Sn at 1.70 Å (5 O), In at 2.19 Å (5 O)", "Bader_charge_e": -0.35}], "atoms_within_3.5_Å_of_the_moving_H_xyz": "H 0.00 0.00 0.00; Sn 1.32 -0.37 1.01; O -0.62 -0.16 2.05; In -2.19 -0.08 -0.14; O -1.15 1.57 -1.09; O 1.81 -0.35 -1.29; O -1.13 -1.09 -1.74; Sn 0.21 0.49 -2.31; O 2.52 1.22 1.36; O 2.31 -2.15 0.93; Zn -1.43 3.03 0.32; Zn -1.02 1.61 2.81; O 1.33 2.27 -2.21", "imaginary_wavenumber_cm⁻¹": 383}, "end": {"hydrogen_is": "H on metal", "hydrogen": [{"nearest_O_Å": 2.312, "its_metals": "In at 1.90 Å (5 O), Sn at 2.00 Å (5 O)", "Bader_charge_e": -0.45}]}, "end_over_the_start_eV": {"r²SCAN": 0.77, "HSE06": 0.81, "DD-PBE0": 0.82, "HISS": 0.96, "HSE06, relaxed": 0.8}, "barrier_eV": {"r²SCAN": 1.59, "HSE06": 1.64, "DD-PBE0": 1.66, "HISS": 1.91, "HSE06, relaxed": 1.64}, "barrier's_range_across_methods": {"eV": 0.32, "percent_of_their_mean": 19}, "zero-point_change_eV": -0.06, "rates": {"100 °C": {"prefactor_THz": 650.0, "log10_of_the_rate_per_second": {"r²SCAN": -6.6, "HSE06": -7.3, "DD-PBE0": -7.6, "HISS": -10.9, "HSE06, relaxed": -7.4}, "range_in_decades": 4.3, "H's_rate_over_D's": 1.3}, "250 °C": {"prefactor_THz": 550.0, "log10_of_the_rate_per_second": {"r²SCAN": -0.5, "HSE06": -1.1, "DD-PBE0": -1.2, "HISS": -3.6, "HSE06, relaxed": -1.1}, "range_in_decades": 3.1, "H's_rate_over_D's": 1.3}, "400 °C": {"prefactor_THz": 520.0, "log10_of_the_rate_per_second": {"r²SCAN": 2.8, "HSE06": 2.4, "DD-PBE0": 2.3, "HISS": 0.4, "HSE06, relaxed": 2.4}, "range_in_decades": 2.4, "H's_rate_over_D's": 1.3}}}]}], "note_on_the_runs": "A run of rough relaxations has up to four, with the time of all and the steps of the longest.", "run_times": ["rough r²SCAN relaxations of a search, in our DFT code, 9 runs (145 atoms): 443 to 1,561 s each on 4 vCPUs (AMD EPYC, Intel Xeon).", "rough r²SCAN bands, with their saddles and descents, in our DFT code, 11 runs (145 atoms): 190 to 3,623 s each on 4 vCPUs (AMD EPYC, Intel Xeon).", "r²SCAN saddle search and single point, in our DFT code, 4 runs (145 atoms): 138 to 223 s each on 8 vCPUs (AMD EPYC).", "single points in HSE06, DD-PBE0, HISS, with the search for lower states, in our DFT code, 6 runs (145 atoms): 36 to 37 s each on one H100.", "HSE06 saddle search and single point, in our DFT code, 3 runs (145 atoms): 28 to 31 s each on one H100.", "r²SCAN relaxation and single point, in our DFT code, 3 runs (145 atoms): 167 to 191 s each on 8 vCPUs (AMD EPYC).", "HSE06 relaxation and single point, in our DFT code, 3 runs (145 atoms): 21 to 26 s each on one H100.", "the whole cell's rough r²SCAN force constants, by finite differences, in our DFT code, 4 runs (145 atoms): 129 to 135 s each on one H100.", "single point with r²SCAN, then the RPA, in our DFT code, 2 runs (145 atoms): 63 to 72 s each on one H100."]}